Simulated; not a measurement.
{"formula": "InHf2(PO4)3", "space_group": "R-3c", "property": "band gap", "method": {"name": "HSE06, without phonons or spin–orbit coupling, but for the values that name the coupling", "program": "dft", "known_error": "In our tests on crystals other than halides to which it gave 4 to 6 eV, HSE06 missed 14 measured band gaps by 0.4 eV on average, nearly always too narrow, and 28 edges of absorption by as much, either way."}, "notes": ["The change that spin–orbit coupling makes to the gap is from HSE06 made self-consistent with it.", "Coordinates of k are in the reciprocal axes of the conventional cell."], "values": {"band_gap_eV": 5.59, "gap_type": "direct", "valence_top_at": "zone-boundary point k = (0, 0.5, 1)", "conduction_bottom_at": "zone-boundary point k = (0, 0.5, 1)", "least_direct_gap_eV": 5.59, "band_gap_with_spin_orbit_eV": 5.56, "least_direct_gap_with_spin_orbit_eV": 5.56}, "structure": {"cell": {"a": 8.69, "c": 24.248}, "sites": [["In", "6b", 0, 0, 0], ["Hf", "12c", 0, 0, 0.1508], ["P", "18e", 0.2855, 0, 0.25], ["O", "36f", 0.0262, 0.2, 0.9014], ["O", "36f", 0.0508, 0.2125, 0.2001]], "relaxed_in": "r²SCAN", "starting_structure": "a guess, made by putting other elements into another crystal's structure, and relaxing or resizing it with learned potentials"}, "ground_state": {"method": "r²SCAN", "program": "dft", "energy_above_hull_meV_per_atom": 0, "band_gap_eV": 4.84, "band_gap_with_spin_orbit_eV": 4.8, "magnetic_order": "none"}, "run_times": {"this_property": ["HSE06 single point with band energies (36 atoms, 16 k-points, bands at 2 k-points): 40 s on 16 vCPUs (AMD EPYC).", "HSE06 single point (36 atoms, 2×2×2 k-mesh): 14 s on 16 vCPUs (AMD EPYC).", "HSE06+SOC single point (36 atoms, 2×2×2 k-mesh): 45 s on 32 vCPUs (AMD EPYC).", "Together these used 38 vCPU-minutes."]}}